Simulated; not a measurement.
{"series": "Local modes of Be_Ga–v_As(+2) across hosts", "what_changes": "the host", "about": "These values are gathered from the members' own records, and the series may have further members that aren't given here. A pair of members is compared in the methods that have both. The methods disagree on it if two put it in opposite orders, each by more than any stated margin, and it's otherwise too close to tell if one is within that margin. Signs are counted likewise. A percentage is null where the mean size is within the margin. Agreement between methods doesn't show that they're right.", "quantities": [{"quantity": "the harmonic wavenumber of the highest local vibrational mode of the defect's light atoms and their neighbours, in cm⁻¹", "methods_and_checks": ["Plane-wave PAW DFT in VASP, by finite displacements, in cells of 64 to 224 sites. Each method relaxes the defect itself, on one fixed lattice. A mode counts as local only outside the host's phonon bands, so a defect with none may still vibrate faster than one whose mode lies in a gap between them. Another method's value is for the mode that is highest in r²SCAN, though it may not be that method's own highest. It's r²SCAN's value times their ratio, which may be from a smaller cell or fewer k-points. A small v is a vacancy. For modes of heavier atoms, r²SCAN passed a check against 45 measured lines in semiconductors, with none in an oxide. It found no mode for one. Its harmonic values of the rest were 2.0% off on average and 9% at worst, and its changes between defects in one host were 8% off, with the right sign in 269 of the 270 that were over 3%. HSE06 was about 2% off, and PBEsol and RPBE 3 to 4% too low."], "members": [{"member": "In₀.₅Ga₀.₅As, with In and Ga in alternate (001) planes (the real alloy is mostly random)", "note": "In r²SCAN it lies 102% above the host's phonon bands. The light atom with the largest share is Be (93%), which is nearest to As at 2.21 Å and As at 2.23 Å.", "r²SCAN": 541.0, "HSE06": 547.0, "PBEsol": 535.0, "RPBE": 569.0}, {"member": "zinc-blende GaAs", "note": "In r²SCAN it lies 98% above the host's phonon bands. The light atom with the largest share is Be (93%), which is nearest to As at 2.21 Å and As at 2.21 Å.", "r²SCAN": 565.0, "HSE06": 578.0, "PBEsol": 562.0, "RPBE": 591.0}], "agreement": {"margin": 10.0, "all methods": {"on_each_member's_sign": {"agree": 2, "disagree": 0}, "on_each_pair's_order": {"agree": 1, "disagree": 0}}, "HSE06 against r²SCAN": {"on_each_member's_sign": {"agree": 2, "disagree": 0}, "on_each_pair's_order": {"agree": 1, "disagree": 0}, "mean_difference": 9.5, "mean_absolute_difference_as_percent_of_the_mean_size": 1.7, "mean_absolute_difference_in_changes_between_members_as_percent_of_their_mean_size": 29.2}, "PBEsol against r²SCAN": {"on_each_member's_sign": {"agree": 2, "disagree": 0}, "on_each_pair's_order": {"agree": 1, "disagree": 0}, "mean_difference": -4.5, "mean_absolute_difference_as_percent_of_the_mean_size": 0.8, "mean_absolute_difference_in_changes_between_members_as_percent_of_their_mean_size": 12.5}, "RPBE against r²SCAN": {"on_each_member's_sign": {"agree": 2, "disagree": 0}, "on_each_pair's_order": {"agree": 1, "disagree": 0}, "mean_difference": 27.0, "mean_absolute_difference_as_percent_of_the_mean_size": 4.9, "mean_absolute_difference_in_changes_between_members_as_percent_of_their_mean_size": 8.3}}}]}